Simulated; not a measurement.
{"subject": "Segregation of P to the (11-24)[1-100] symmetric tilt boundary of Ru (hcp)", "series": ["Guests at the (11-24)[1-100] symmetric tilt boundary of Ru (hcp), in which the guest changes", "P at the grain boundaries of Ru (hcp), in which the boundary changes", "P at the (11-24)[1-100] symmetric tilt boundary of hcp metals, in which the host changes"], "method": "Plane-wave PAW r²SCAN, at a cutoff of 450 eV, with no spin–orbit coupling, zero-point energy or entropy. The periodic cell has 120 sites and one guest for every 0.65 nm² of the boundary, 8.3 Å from its images. Its size is fixed, and its second boundary, whose atoms are held, is 12.9 Å away. The learned potential PET-MAD proposed forms at the boundary from 51 starts. r²SCAN relaxed 7 of those forms, mostly the likeliest to be lowest. The perfect crystal, in a cell of 96 sites, was searched likewise. The starts had the guest both on sites and in holes, and an atom that it replaces goes to the perfect crystal. A guest beside a vacancy wasn't tried, and a large one may lie lower there. Relaxations ran to 0.015 eV/Å, looser than the program's default, on 6 k-points with a Gaussian smearing of 0.25 eV. Each energy is a single point on 34 k-points, at a smearing of 0.15 eV, with a search for lower electronic states, extrapolated to no smearing. In those the program solves a few k-points and interpolates to the rest, which isn't its default, and the search's trials take a coarser mesh. The other cells' meshes are about as dense. The other methods are such single points on r²SCAN's lowest structures, scaled to their own volume of Ru: PBEsol (360 eV, lengths × 0.9954) and RPBE (360 eV, lengths × 1.0116). Neighbours are an element's atoms up to 1.25 times as far as its nearest. A segregation energy is a form's energy less that of the guest's lowest form in the perfect crystal, so a negative one means that the boundary binds it. Whether the guest would dissolve or precipitate isn't tested.", "known_errors": "In our tests on 14 cases in metals, twice the area moved the lowest segregation energy by 0.04 eV on average (6% of the mean size, and at most 0.20 eV), and the change in the work of separation by 0.05 eV on average (5% of the mean size, and at most 0.39 eV). Harder searches on other potentials found a form over 0.05 eV lower, in the bulk or at the boundary, in none of 40 random cases, and on the faces in 1 of 40.", "lab_check": "This sort missed its lab check, of segregation energies in metals. Differences between guests' enthalpies in one metal were off by 0.43 eV, or 139% of their measured size. The median of three of our higher-energy boundaries stood for a polycrystal. Ours is the lowest site's energy at 0 K, while a measurement is made hot, and averages over many sites.", "clean_boundary": {"method": "r²SCAN", "crystal": "hcp", "disorientation_deg": 76.47, "energy_J_m2": 1.985, "excess_volume_A": 0.33, "work_of_separation_J_m2": 5.03, "roomiest_hole_radius_A": 2.19, "roomiest_hole_radius_in_the_bulk_A": 1.89, "repeat_in_coincidence_cells": 1, "found_by": "A search of 1,062 trials on interatomic potentials, ranked by the learned PET-MAD, varied the grains' slide, the boundary's number of atoms and its repeat, at the crystal's composition. r²SCAN relaxed the lowest candidates, and this is the lowest of those that ended soundly, or the simplest that ties with it."}, "in_the_perfect_crystal": [{"form": "in place of Ru", "r²SCAN": {"site_without_the_guest": {"neighbours": "12 Ru at a mean 2.67 Å", "Voronoi_volume_A3": 13.5}, "guest_to_neighbours_A": {"Ru": [2.63, 2.63, 2.63, 2.63, 2.64, 2.64, 2.71, 2.71, 2.72, 2.72, 2.73, 2.73]}, "guest_Voronoi_volume_A3": 13.5, "largest_move_of_the_host_A": 0.02, "guest_Bader_charge_e": -0.37}}], "at_the_boundary": [{"form": "interstitial, on the plane", "such_places_per_nm2": 6.2, "r²SCAN": {"nearest_site_of_the_clean_cell_A": 2.09, "guest_to_neighbours_A": {"Ru": [2.23, 2.23, 2.37, 2.38, 2.38, 2.43, 2.43, 2.64, 2.78]}, "guest_Voronoi_volume_A3": 11.1, "largest_move_of_the_host_A": 0.16, "guest_Bader_charge_e": -0.21, "segregation_energy_eV": -2.22}}, {"form": "in place of Ru, 1.2 Å from the plane", "such_places_per_nm2": 12.4, "r²SCAN": {"site_without_the_guest": {"neighbours": "10 Ru at a mean 2.63 Å", "Voronoi_volume_A3": 14.0}, "guest_to_neighbours_A": {"Ru": [2.27, 2.37, 2.42, 2.44, 2.54, 2.66, 2.67]}, "guest_Voronoi_volume_A3": 13.3, "largest_move_of_the_host_A": 0.21, "guest_Bader_charge_e": -0.29, "segregation_energy_eV": -1.9}}, {"form": "on a site of Ru, whose atom it has pushed into a hole, 1.2 Å from the plane", "such_places_per_nm2": 12.4, "r²SCAN": {"site_without_the_guest": {"neighbours": "10 Ru at a mean 2.63 Å", "Voronoi_volume_A3": 14.0}, "guest_off_that_site_A": 0.49, "guest_to_neighbours_A": {"Ru": [2.35, 2.36, 2.38, 2.39, 2.41, 2.44, 2.72, 2.81]}, "guest_Voronoi_volume_A3": 13.0, "largest_move_of_the_host_but_for_the_pushed_atom_A": 0.39, "guest_Bader_charge_e": -0.25, "segregation_energy_eV": -0.84}}, {"form": "on a site of Ru, whose atom it has pushed into a hole, 1.2 Å from the plane", "such_places_per_nm2": 12.4, "r²SCAN": {"site_without_the_guest": {"neighbours": "10 Ru at a mean 2.63 Å", "Voronoi_volume_A3": 14.0}, "guest_to_neighbours_A": {"Ru": [2.34, 2.34, 2.45, 2.46, 2.48, 2.5, 2.55, 2.82]}, "guest_Voronoi_volume_A3": 12.9, "largest_move_of_the_host_but_for_the_pushed_atom_A": 0.39, "guest_Bader_charge_e": -0.27, "segregation_energy_eV": -0.7}}, {"form": "near a site of Ru, whose atom it has pushed into a hole, 2.4 Å from the plane", "such_places_per_nm2": 12.4, "r²SCAN": {"site_without_the_guest": {"neighbours": "11 Ru at a mean 2.68 Å", "Voronoi_volume_A3": 14.6}, "guest_off_that_site_A": 0.66, "guest_to_neighbours_A": {"Ru": [2.21, 2.3, 2.32, 2.35, 2.42, 2.6, 2.73]}, "guest_Voronoi_volume_A3": 12.4, "largest_move_of_the_host_but_for_the_pushed_atom_A": 0.32, "guest_Bader_charge_e": -0.17, "segregation_energy_eV": -0.67}}, {"form": "in place of Ru, on the plane (the roomiest site)", "such_places_per_nm2": 6.2, "r²SCAN": {"site_without_the_guest": {"neighbours": "12 Ru at a mean 2.77 Å", "Voronoi_volume_A3": 15.5}, "guest_off_that_site_A": 0.4, "guest_to_neighbours_A": {"Ru": [2.49, 2.5, 2.51, 2.52, 2.66, 2.69, 2.92, 2.96, 3.0, 3.02]}, "guest_Voronoi_volume_A3": 15.2, "largest_move_of_the_host_A": 0.08, "guest_Bader_charge_e": -0.37, "segregation_energy_eV": -0.39}}, {"form": "in place of Ru, 3.6 Å from the plane (the tightest site)", "such_places_per_nm2": 12.4, "r²SCAN": {"site_without_the_guest": {"neighbours": "12 Ru at a mean 2.67 Å", "Voronoi_volume_A3": 13.4}, "guest_to_neighbours_A": {"Ru": [2.42, 2.48, 2.51, 2.55, 2.6, 2.6, 2.65, 2.77, 2.81, 2.82, 2.96, 3.0]}, "guest_Voronoi_volume_A3": 13.3, "largest_move_of_the_host_A": 0.2, "guest_Bader_charge_e": -0.32, "segregation_energy_eV": -0.38}}], "lowest_form": {"segregation_energy_eV": {"r²SCAN": -2.22, "PBEsol": -2.22, "RPBE": -2.13}, "agreement": "The methods agree on the sign. In r²SCAN, PBEsol and RPBE the boundary binds the guest. They span 0.09 eV, or 4% of the largest."}, "cohesion": {"method": "The cell is parted at the weakest cut that was found for the clean boundary (others may be as weak) by 13 Å of vacuum, with a dipole correction, and relaxed. The change in the work of separation is the guest's energy on the faces less that in its lowest form at the boundary (Rice and Wang's measure), so a positive one strengthens it and a negative one embrittles it. This is ideal brittle parting, with no plasticity, and it matters only as far as the guest gathers there. r²SCAN relaxed 4 of the potential's forms on the faces.", "lab_check": "This sort passed its lab check, of the sign of a guest's effect on cohesion in metals. Most of those measurements are loose, and the size of the change is unchecked.", "doubts": ["Some of these results are doubtful; see the notes after them."], "with_the_guest_in_its_lowest_form_on_or_just_under_either_face": {"form": "added, 0.6 Å beyond the outermost plane of a face", "r²SCAN": {"guest_to_neighbours_A": {"Ru": [2.39, 2.41, 2.42, 2.47, 2.62, 2.73]}, "largest_move_of_the_host_A": 0.1, "guest_Bader_charge_e": -0.41, "change_in_work_function_eV": 0.19, "segregation_energy_eV": -3.42}, "change_in_work_of_separation_eV_per_guest": {"r²SCAN": -1.2, "PBEsol": -1.13, "RPBE": -1.07}, "at_this_coverage": {"r²SCAN": {"J_m2": -0.3, "percent_of_the_clean_work": -5.9}}, "agreement": "The methods agree on the sign. In r²SCAN, PBEsol and RPBE it lowers the work of separation of the boundary. They span 0.13 eV, or 11% of the largest."}, "with_the_guest_left_where_that_cut_finds_it": "the same form", "notes_on_the_results": {"doubts": ["In r²SCAN, on the faces, the cell without the guest is magnetic, which may be an artefact."]}}, "structure": {"about": "The lowest form at the boundary, relaxed in r²SCAN, in Å, from the guest outwards. The boundary is normal to z.", "cell": [[4.684, -6.886, 0.0], [4.684, 6.886, 0.0], [0.0, 0.0, 25.767]], "atoms": "P 0.00 0.00 0.00; Ru 1.05 0.37 -1.94; Ru 1.05 0.37 1.94; Ru -2.13 -1.04 0.00; Ru -1.42 1.47 1.21; Ru -1.42 1.47 -1.22; Ru 0.21 -2.10 1.20; Ru 0.21 -2.11 -1.20; Ru 1.02 2.43 0.00; Ru 2.57 -1.06 0.00; Ru -1.38 -0.72 2.68; Ru -1.39 -0.72 -2.68; Ru 3.35 1.41 -1.17; Ru 3.35 1.41 1.17; Ru 0.24 2.74 2.67; Ru 0.24 2.74 -2.68; Ru -3.68 0.37 -1.84; Ru -3.68 0.37 1.84; Ru 1.03 -1.77 3.60; Ru 1.03 -1.78 -3.60; Ru -2.15 -3.07 1.80; Ru -2.16 -3.07 -1.81; Ru 3.32 -0.70 -2.65; Ru 3.32 -0.70 2.65; Ru 2.53 -3.04 -1.82; Ru 2.54 -3.03 1.82; Ru 0.21 0.60 4.40; Ru 0.21 0.60 -4.40; Ru -2.17 1.67 3.62; Ru -2.17 1.66 -3.62; Ru 0.99 -4.49 0.00; Ru 2.56 1.70 3.60; Ru 2.55 1.70 -3.61; Ru 0.25 -4.18 2.67; Ru 0.25 -4.18 -2.67; Ru 0.20 4.84 -1.18; Ru 0.20 4.84 1.18; Ru -1.34 -2.82 4.37; Ru -1.34 -2.83 -4.37; Ru -2.12 -0.45 5.21; Ru -2.12 -0.45 -5.22; Ru 2.57 -0.45 -5.22; Ru 2.57 -0.45 5.22; Ru 0.99 2.99 5.22; Ru 0.99 2.99 -5.22; Ru -1.35 4.05 4.36; Ru -1.35 4.05 -4.37; Ru 0.21 -1.52 6.04; Ru 0.21 -1.52 -6.05; Ru 1.03 5.11 -3.58; Ru 1.03 5.11 3.58; Ru -1.34 1.93 6.05; Ru -1.34 1.93 -6.05; Ru 0.99 -3.90 5.23; Ru 0.99 -3.90 -5.23; Ru 1.01 0.87 6.90; Ru 1.00 0.87 -6.90; Ru 3.35 1.92 6.04; Ru 3.35 1.92 -6.05; Ru -2.13 -2.57 6.89; Ru 0.21 -6.29 4.37; Ru -2.13 -2.57 -6.89; Ru 0.21 -6.29 -4.37; Ru 2.55 -2.57 6.90; Ru 2.55 -2.57 -6.90; Ru -1.35 -0.19 7.72; Ru -1.35 -0.20 -7.72; Ru -3.68 0.87 6.90; Ru -3.68 0.87 -6.90; Ru 0.21 5.36 6.03; Ru 0.21 5.36 -6.04; Ru 0.23 3.25 7.71; Ru 0.22 3.25 -7.71; Ru 3.33 -0.20 7.71; Ru 3.33 -0.20 -7.71; Ru 0.22 -3.64 7.72; Ru 0.22 -3.64 -7.72; Ru 1.00 -1.25 8.56; Ru 1.00 -1.25 -8.57; Ru -2.12 2.19 8.57; Ru -2.12 2.19 -8.57; Ru 2.56 2.19 8.56; Ru 2.56 2.19 -8.57; Ru -3.69 -1.25 8.56; Ru 0.18 1.13 9.34; Ru -3.69 -1.25 -8.56; Ru 0.18 1.13 -9.34; Ru -1.31 -2.32 9.34; Ru -1.31 -2.32 -9.34; Ru -1.30 4.57 9.34; Ru -1.30 4.57 -9.34; Ru -2.09 0.07 10.27; Ru -2.09 0.07 -10.28; Ru 2.59 0.07 10.27; Ru 2.59 0.07 -10.28; Ru 0.97 -3.37 10.27; Ru 0.97 -3.37 -10.28; Ru 0.97 3.51 10.27; Ru 0.97 3.51 -10.28; Ru 0.18 -5.76 9.34; Ru 0.18 -5.76 -9.34; Ru 0.20 -1.04 11.10; Ru 0.20 -1.04 -11.10; Ru -1.32 2.41 11.10; Ru -1.32 2.41 -11.10; Ru 1.00 1.39 11.72; Ru 1.00 1.39 -11.72; Ru -1.33 -4.48 11.10; Ru -1.33 -4.48 -11.10; Ru -2.13 -2.05 11.72; Ru -2.13 -2.05 -11.72; Ru 2.56 -2.05 11.72; Ru 2.56 -2.05 -11.72; Ru -3.68 1.39 11.72; Ru -3.68 1.39 -11.72; Ru 0.20 5.85 11.10; Ru 0.20 5.85 -11.10; Ru -1.34 0.40 12.88; Ru 0.21 -3.05 12.88; Ru 3.35 0.40 12.88; Ru 0.21 3.84 12.88"}, "run_times": ["relaxations with the learned potential PET-MAD, which propose the guest's sites, 3 runs (96 to 120 atoms): 162 to 219 s each on 16 vCPUs (AMD EPYC, Intel Xeon).", "r²SCAN relaxation, 12 runs (96 to 121 atoms): 79 to 1,632 s each on 8 vCPUs (AMD EPYC, Intel Xeon).", "r²SCAN single point, with a search for lower electronic states, in the DFT code, 2 runs (96 atoms): 659 to 805 s each on 8 vCPUs (AMD EPYC).", "PBEsol stresses of the perfect crystal, for its lattice, in the DFT code (2 atoms): 13 s on 16 vCPUs (AMD EPYC).", "PBEsol single point, with a search for lower electronic states, in the DFT code, 2 runs (96 atoms): 295 to 418 s each on 8 vCPUs (AMD EPYC).", "RPBE stresses of the perfect crystal, for its lattice, in the DFT code (2 atoms): 13 s on 16 vCPUs (AMD EPYC).", "RPBE single point, with a search for lower electronic states, in the DFT code, 2 runs (96 atoms): 255 to 379 s each on 8 vCPUs (AMD EPYC).", "r²SCAN single point, with a search for lower electronic states, in the DFT code, 2 runs (120 atoms): 40 to 103 s each on one H200.", "r²SCAN single point, with a search for lower electronic states, in the DFT code, 7 runs (120 to 121 atoms): 735 to 1,833 s each on 16 vCPUs (AMD EPYC 9755, Intel Xeon).", "PBEsol single point, with a search for lower electronic states, in the DFT code, 2 runs (120 to 121 atoms): 270 to 1,049 s each on 16 vCPUs (AMD EPYC, Intel Xeon).", "RPBE single point, with a search for lower electronic states, in the DFT code, 2 runs (120 to 121 atoms): 363 to 408 s each on 16 vCPUs (AMD EPYC).", "r²SCAN relaxation, 9 runs (119 to 121 atoms): 610 to 1,502 s each on 16 vCPUs (AMD EPYC, Intel Xeon).", "r²SCAN single point, with a search for lower electronic states, in the DFT code, 4 runs (121 atoms): 1,359 to 4,559 s each on 32 vCPUs (AMD EPYC, AMD EPYC 9755, Intel Xeon).", "PBEsol single point, with a search for lower electronic states, in the DFT code (121 atoms): 41 s on one H100.", "PBEsol single point, with a search for lower electronic states, in the DFT code (120 atoms): 29 s on one H200.", "RPBE single point, with a search for lower electronic states, in the DFT code (121 atoms): 56 s on one H100.", "RPBE single point, with a search for lower electronic states, in the DFT code (120 atoms): 47 s on one H200."]}